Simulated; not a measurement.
{"formula": "ScIrSi3", "space_group": "I4mm", "property": "plasma frequency and Fermi velocity", "method": {"name": "r²SCAN", "program": "The DFT code and BoltzTraP2 26.3.1", "known_error": "In our tests on 28 metals, its plasma frequencies missed the measured ones by 13% in the median and were mostly too high, most of all in the magnets Fe and FeSn, at 1.7 and 2.6 times the measured."}, "notes": ["BoltzTraP2 interpolated the bands from 264 irreducible k-points. The sums over the Fermi surface are at 300 K, without spin–orbit coupling. The plasma frequency is Drude's, unscreened. All electrons are taken to have one mean free path λ, which isn't calculated. Correlations that make electrons heavier are left out."], "values": {"plasma_frequency_eV": 4.01, "rms_fermi_velocity_1e5_m_per_s": 6.17, "resistivity_times_mean_free_path_1e-16_ohm_m2": 19.8, "lowest_plasma_frequency_eV": 3.85, "highest_plasma_frequency_eV": 4.09, "resistivity_times_mean_free_path_along_best_axis_1e-16_ohm_m2": 18.7, "resistivity_times_mean_free_path_along_worst_axis_1e-16_ohm_m2": 20.4}, "structure": {"cell": {"a": 4.063, "c": 9.804}, "sites": [["Sc", "2a", 0, 0, 0], ["Ir", "2a", 0, 0, 0.3411], ["Si", "2a", 0, 0, 0.5741], ["Si", "4b", 0, 0.5, 0.2242]], "relaxed_in": "r²SCAN", "starting_structure": "a guess, made by putting other elements into another crystal's structure, and relaxing or resizing it with learned potentials"}, "ground_state": {"method": "r²SCAN", "program": "dft", "energy_above_hull_meV_per_atom": 108, "magnetic_order": "none"}, "notes_on_the_results": {"notes": ["The plasma frequency is 4.09 eV in the ab plane and 3.85 along c, with a root mean square of 4.01. On their own k-mesh, these sums have 0.26 states per eV and atom at the Fermi level.", "The resistivity times λ is 20.4 × 10⁻¹⁶ Ω m² in the ab plane and 18.7 along c, with a harmonic mean of 19.8."]}, "run_times": {"this_property": ["r²SCAN single point with band energies, 3 runs (5 atoms, 576 k-points): from 14 s (bands at 89 k-points) to 26 s (bands at 320 k-points) on 4 vCPUs (Intel Xeon), summing to 63 s.", "BoltzTraP2, band interpolation and Boltzmann transport, 2 runs (5 atoms, 4 bands): 8 s (264 irreducible k-points) and 9 s (89 irreducible k-points) on 4 vCPUs (AMD EPYC).", "Together these used 5.3 vCPU-minutes."]}}